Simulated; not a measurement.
{"formula": "CsGdCl4", "space_group": "P-1", "property": "altermagnetism and spin splitting", "method": {"name": "r²SCAN+rVV10", "program": "dft", "known_error": "Its classing of a given order agreed with a second analysis for all 137 antiferromagnets in our tests, so it is as sure as the calculated order and structure."}, "notes": ["These values belong to the calculated collinear order, which may well not be the real one, and another order would have others.", "In the calculated order, spins are opposed in all of the Gd–Gd pairs at 4.20 Å and in none at 4.42 Å. The real crystal's pattern can be another.", "The remaining notes are on the crystal's structure and ground state.", "The gap of a halide in r²SCAN+rVV10 is typically 25 to 35% too narrow, by our tests.", "r²SCAN+rVV10 can choose the wrong magnetic order, or give one to a crystal that really has none."], "caution": "The crystal's structure or ground state is in some doubt; see the notes after the results.", "values": {"is_altermagnet": false, "largest_spin_moment_within_a_sphere_μB": 6.95}, "structure": {"cell": {"a": 6.461, "b": 6.852, "c": 8.365, "alpha": 90.01, "beta": 96.25, "gamma": 100.91}, "sites": [["Cs", "2i", 0.2433, 0.2786, 0.047], ["Gd", "2i", 0.1903, 0.7977, 0.4464], ["Cl", "2i", 0.0967, -0.0035, 0.7044], ["Cl", "2i", 0.1206, 0.512, 0.6825], ["Cl", "2i", 0.3062, 0.7791, 0.1504], ["Cl", "2i", 0.4124, 0.2048, 0.4322]], "relaxed_in": "r²SCAN+rVV10", "starting_structure": "a guess, made by putting other elements into another crystal's structure, and relaxing or resizing it with learned potentials"}, "ground_state": {"method": "r²SCAN+rVV10", "program": "dft", "energy_above_hull_meV_per_atom": 13, "magnetic_order": "antiferromagnetic", "kind_of_order_is_decided_in_this_method": false}, "notes_on_the_results": {"notes": ["It isn't an altermagnet, since a translation takes one spin's atoms to the other's, which makes the two spins' bands the same at every k-point. None of the orders that were searched is one.", "The remaining notes are on the crystal's structure and ground state.", "Learned potentials relaxed some other structures of this formula and put them higher, and DFT didn't calculate them, so one may still be lower.", "The magnetic order is undecided, since the lowest states are too close to rank with confidence."]}}